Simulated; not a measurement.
{"formula": "Nb2AuAl", "space_group": "I4/mmm", "property": "orbital make-up of the electronic states", "method": {"name": "r²SCAN, with Löwdin's projections of the states", "program": "our DFT code", "known_error": "In our tests on 61 crystals, our DFT code and VASP agreed within 0.05 eV on a centre and 1 point on a share nine times in ten, but another choice of orbitals often changes a share by 10 to 60% of itself, and typically moves a centre by 0.1 eV, or by 0.3 for an early metal's d and 0.7 for a metal's p."}, "notes": ["Our DFT code projects the states on free atoms' orbitals, made orthogonal by Löwdin's method, and our own script averages over energy, so counts and shares are approximate.", "A shell's centre is the mean energy of the middle 80% of its filled states, over all its element's atoms, and its marks are the means around their 10% and 90% points. Its count includes its share of the bonds, so a formally empty shell has one too.", "Energies are from the Fermi level, and states are counted down to −12 eV, or −17 for Nb 4d and Al 3p. A shell may have gaps between its marks, so its centre is a mean and needn't be a level. Weight in a distant band can pull a mark far out, and the centre too.", "Densities of states are of both spins, and are converged to about 5%, except beside narrow peaks and in dips. Those at the Fermi level are averaged over about 0.1 eV, so beside a steep edge they take in its tail.", "The rest of the states lies in shells that aren't named, such as most elements' outer s, or in no orbital, as between the atoms. Most metals' empty p shells aren't projected on, so their neighbours' counts and shares take in part of that weight.", "These states are calculated without spin–orbit coupling, which would split Au 5d."], "values": {"filled_shells": {"Nb 4d": {"electrons_per_atom": 4.4, "centre_eV": -1.97, "lower_mark_eV": -5.4, "upper_mark_eV": -0.3}, "Au 5d": {"electrons_per_atom": 9.4, "centre_eV": -5.44, "lower_mark_eV": -6.2, "upper_mark_eV": -3.5}, "Al 3p": {"electrons_per_atom": 2.3, "centre_eV": -3.11, "lower_mark_eV": -6.5, "upper_mark_eV": -0.6}}, "states_at_the_fermi_level_per_eV_per_atom": 0.66, "mean_states_per_eV_per_atom_in_ranges_from_the_fermi_level": {"−1.5 to 0 eV": 0.86, "−0.3 to 0 eV": 0.94, "0 to 0.3 eV": 0.43, "0 to 1.5 eV": 0.34}, "shares_at_the_fermi_level_percent": {"Nb 4d": 71, "Al 3p": 11, "Au 5d": 5, "the rest": 13}, "states_at_the_fermi_level_per_eV_per_atom_of_its_element": {"Nb 4d": 0.94, "Au 5d": 0.13, "Al 3p": 0.3}}, "structure": {"cell": {"a": 3.896, "c": 8.861}, "sites": [["Nb", "4d", 0, 0.5, 0.25], ["Au", "2a", 0, 0, 0], ["Al", "2b", 0, 0, 0.5]], "relaxed_in": "r²SCAN", "starting_structure": "a guess, made by putting other elements into another crystal's structure, and relaxing or resizing it with learned potentials"}, "ground_state": {"method": "r²SCAN", "program": "our DFT code", "energy_above_hull_meV_per_atom": 0, "magnetic_order": "none"}, "notes_on_the_results": {"notes": ["Within 1.5 eV of the Fermi level the density of states, per eV and atom and averaged over about 0.1 eV, is highest (0.97) at −0.15 eV. It stays above half of that from −2.93 to +0.08 eV, which reaches beyond those 1.5 eV. Within 1.5 eV of the Fermi level it is lowest (0.21) at +0.60 eV.", "The remaining notes are on the crystal's structure and ground state.", "The crystal's relaxation began in space group Immm with 4 atoms in the primitive cell, and ended within 0.03 Å of the higher symmetry of space group I4/mmm."]}, "run_times": {"this_property": ["Our DFT code, r²SCAN single point with density of states (4 atoms, 10×10×10 k-mesh, 18×18×18 k-mesh for the density of states): 9 s on 16 vCPUs (AMD EPYC)."]}}